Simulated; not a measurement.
{"formula": "FrFe2S3", "space_group": "Cmcm", "property": "effective masses", "method": {"name": "r²SCAN+rVV10 without spin–orbit coupling or phonons, as the bare bands' conductivity masses, averaged over each edge's carriers at 300 K", "program": "The DFT code and BoltzTraP2 26.3.1"}, "notes": ["A carrier's mass is the harmonic mean over directions.", "The distance to the next band is the least at one k-point, among the states within 0.1 eV of the edge.", "The masses are averaged over magnetic domains.", "The moments are held in their order, which a real crystal may have lost at 300 K. Another order, even of nearly the same energy, can halve or double a heavy mass.", "The remaining notes are on the crystal's structure and ground state.", "Nearly all the compounds of Fr from which the hull is built are copies of like elements' compounds, so a missing competing phase is likelier than usual.", "Without a U, the gap in r²SCAN+rVV10 of a compound with moments on an open d shell can be several times too narrow.", "r²SCAN+rVV10 can choose the wrong magnetic order, or give one to a crystal that really has none."], "caution": "Some of these results are doubtful; see the notes after them.", "values": {"electron_mass_mₑ": 18, "electron_masses_by_direction_mₑ": {"along c": 13, "along a": 18, "along b": 26}, "electron_density_of_states_mass_mₑ": 14, "effective_density_of_conduction_states_at_300_K_per_cm3": 1.2e+21, "distance_to_the_next_conduction_band_of_its_spin_eV": 0.0, "hole_mass_mₑ": 7.9, "hole_masses_by_direction_mₑ": {"along c": 4.0, "along a": 11, "along b": 22}, "hole_density_of_states_mass_mₑ": 7.0, "effective_density_of_valence_states_at_300_K_per_cm3": 4.6e+20, "distance_to_the_next_valence_band_of_its_spin_eV": 0.0}, "structure": {"cell": {"a": 9.602, "b": 11.645, "c": 5.515}, "sites": [["Fr", "4c", 0, 0.1645, 0.25], ["Fe", "8e", 0.3617, 0, 0], ["S", "4c", 0, 0.6122, 0.25], ["S", "8g", 0.2373, 0.8934, 0.25]], "relaxed_in": "r²SCAN+rVV10", "starting_structure": "a guess, made by putting other elements into another crystal's structure, with its cell estimated from like compounds, by learned potentials and a fit to DFT's volumes"}, "ground_state": {"method": "r²SCAN+rVV10", "program": "dft", "energy_above_hull_meV_per_atom": 0, "magnetic_order": "antiferromagnetic"}, "notes_on_the_results": {"notes": ["HSE06 puts a band edge in another valley, so the masses may differ from these.", "The gap of these bands, 1.38 eV, is well under HSE06's, 2.48, but HSE06 can overstate the gaps of such compounds, so either may be the nearer.", "The magnetic cell is twice as large as the crystal's primitive cell. That folds the bands, so the next band can be the same one, brought from another wavevector."], "on_the_method": {"known_error": "We have no test on magnets or on bands as narrow as its electrons' and holes', whose masses depend strongly on the functional, and whose real carriers often hop as small polarons."}}, "run_times": {"this_property": ["r²SCAN+rVV10 single point with band energies, 6 runs (24 atoms, 72 k-points, spin-polarised): from 2.4 min (bands at 33 k-points) to 8.3 min (bands at 320 k-points) on 16 vCPUs (Intel Xeon), summing to 32 min.", "BoltzTraP2, band interpolation and Boltzmann transport (24 atoms, 36 bands, 329 irreducible k-points): 7 s on 4 vCPUs (Intel Xeon).", "Together these used 8.6 vCPU-hours."]}}